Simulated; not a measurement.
{"formula": "Ca5Au", "space_group": "Pnma", "property": "Bader charges", "method": {"name": "r²SCAN, with Bader's analysis of the density", "program": "our DFT code", "known_error": "In our tests on over 100 crystals, our DFT code's and VASP's mean charges of an element differed by 0.01 e in the median, and by about 0.3 e at most, in perchlorates, where our DFT code's match a calculation with all the electrons."}, "notes": ["A Bader charge is not an oxidation state: in a salt it's usually smaller, and in an alloy it also counts how the atoms share the space.", "Our own script averages the atoms' charges, and gives any maximum of the density on a bond between two like atoms of a non-metal or metalloid to those atoms.", "Electrons between the atoms, as in an electride, count as an atom's unless the density has a maximum there.", "The values leave out spin–orbit coupling."], "caution": "Some of these results are doubtful; see the notes after them.", "structure": {"cell": {"a": 7.729, "b": 16.552, "c": 6.878}, "sites": [["Ca", "4c", 0.1, 0.25, 0.1512], ["Ca", "8d", 0.0392, 0.6411, 0.3292], ["Ca", "8d", 0.1849, 0.5599, 0.8457], ["Au", "4c", 0.2596, 0.25, 0.5464]], "relaxed_in": "r²SCAN", "starting_structure": "a guess, made by putting other elements into another crystal's structure, and relaxing or resizing it with learned potentials"}, "values": {"mean_charges_e": {"Ca": null, "Au": -3.41}, "mean_basin_volumes_Å3": {"Ca": 27.6, "Au": 68.2}, "electrons_outside_the_atoms_per_formula_unit": null}, "ground_state": {"method": "r²SCAN", "program": "our DFT code", "energy_above_hull_meV_per_atom": 2, "magnetic_order": "none"}, "notes_on_the_results": {"notes": ["The density has maxima away from the nuclei, whose 0.70 electrons per formula unit belong to no atom.", "Some are so faint that a small change of the density could remove them. Ca has +0.82 e with them and about +0.68 without, so its charge is not settled.", "The basins leave out 6% of the cell, where the density is under 0.001 electrons per bohr³ or belongs to no atom."]}, "run_times": {"this_property": ["Our DFT code, r²SCAN single point with Bader charges (24 atoms, 147 k-points): 49 s on 16 vCPUs (AMD EPYC)."]}}